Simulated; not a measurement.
{"material": "P-31m Ta₂N(10-10) on P6₃mc AlN(11-20)", "family": "metals on semiconductors and insulators", "design": {"substrate": "AlN", "film": "Ta2N", "fit": 1}, "method": "One abrupt interface between two stoichiometric slabs in vacuum, at 0 K, with the film strained to the substrate. Indices are on the axes of each space group's standard setting. Each crystal was relaxed beforehand in r²SCAN+rVV10 in VASP. The learned potential PET-MAD ranked its faces and endings, and with D3 chose the arrangement, and but for magnetic metals and some other magnets set the film's thinning and inner displacements and each slab's far face, which DFT holds as they are. r²SCAN+rVV10 in our DFT code (PAW, 480 eV, dipole correction) relaxed up to 6 Å on each side of the interface, and the same atoms of each slab alone, for up to three pairs of endings. The values are those of the pair with the highest work of separation less the cost of its two cuts, which is the potential's less what the bare slabs gain in DFT. Band edges are those of the unstrained bulk crystals in HSE06, plus any spin–orbit shift from r²SCAN in VASP, lined up by the atoms' potentials in each slab's middle, and followed to the interface along any field there.", "check_against_measurements": {"summary": "The barriers were compared with published measurements on 249 pairs, whatever face was measured and with a pair's two barriers related by its measured gap, and were 0.45 eV off for electrons and 0.53 for holes (root mean square), with the largest misses on wide gaps. Their differences between two substrates under one metal beat predicting none, though for electrons only narrowly without the gaps of over 5 eV, but those between two metals on one substrate didn't: they were 0.44 eV off against 0.38, though 70% of those measured at 0.2 eV or more had the right sign. The works were compared with those of 62 pairs, mostly from liquid drops on ceramics or glass and then raised by 28% (the median by which the solid metals' calculated surface energies exceed their liquids' measured surface tensions), and were 0.76 J/m² too high on average, most of all on nitrides, SiC and diamond, and their differences were worse than predicting none (1.04 against 0.54 J/m²). The dipole is unchecked. Where two metals' barriers were calculated to differ by 0.65 eV or more, the measured difference was typically a third of that, so a ranking of metals is the calculation's, and may not hold in real contacts. The 25 electron barriers that were calculated at 0.6 eV or less, with 1.5 eV or more for holes, were 0.5 eV too low on average. About a fifth of the library was added after this comparison: most of its magnets, ordered alloys and semimetals, every crystal of over 24 atoms, and those with Pr, Nd or a noble gas. Eleven electron barriers with those metals, seven of them Cr's, were then 0.77 eV off, or 0.43 without Cr on BN, which was 2.2 eV too low. Three more were stopped unfinished.", "properties": {"electron barrier": {"bar": "missed, with an error in a change of substrate of 0.63 eV, against a bar of 0.40 and 1.31 for predicting no change", "least_change_taken_as_resolved": "0.65 eV"}, "hole barrier": {"bar": "missed, with an error in a change of substrate of 0.80 eV, against a bar of 0.40 and 1.71 for predicting no change", "least_change_taken_as_resolved": "0.8 eV"}}, "failed": {"a barrier's change between two metals on one substrate": "an error of 0.44 eV, against a bar of 0.40 and 0.38 for predicting no change", "work of separation": "an error in a change of 1.04 J/m², against a bar of 0.45 and 0.54 for predicting no change"}}, "known_limit": "Against measurements of liquid metals on crystals with a gap, this method's works of separation did worse than predicting no change. They are those of ideal, clean faces, and can be many times the measured ones, above all on diamond, SiC and nitrides.", "warnings": ["Nothing tests how far the two crystals would react in time, or whether this interface could be grown. Other faces, endings or oxygen contents can give very different values."], "substrate": {"formula": "AlN", "space_group": "P6_3mc", "lattice_lengths_A": [3.102, 3.102, 4.972], "face": "(11-20)", "cells_in_the_ending": 1, "outer_planes_before_relaxing": "Al₂N₂, Al₂N₂ at 1.6 Å", "on_the_relaxed_bare_face": "each element's outermost atom lies at a depth of 0.0 Å for N and 0.2 Å for Al", "hse06_gap_eV": 5.64, "r2scan_rvv10_gap_without_spin_orbit_coupling_eV": 4.88, "spin_orbit_coupling_included": false, "bare_ionisation_energy_eV": 6.84, "bare_electron_affinity_eV": 1.2}, "film": {"formula": "Ta2N", "space_group": "P-31m", "lattice_lengths_A": [5.279, 5.279, 4.923], "face": "(10-10)", "cells_in_the_ending": 1, "outer_planes_before_relaxing": "Ta₂N, Ta₂N at 1.5 Å", "on_the_relaxed_bare_face": "each element's outermost atom lies at a depth of 0.0 Å for N and 0.1 Å for Ta", "note": "The lattice lengths are the unstrained crystal's, and the bare levels the strained film's.", "bare_work_function_eV": 4.26}, "fit": "1 cell of Ta₂N(10-10) on 1 of AlN(11-20), with [0001] along [0001], in 26.7 Å² and 75 atoms; the film is strained by +1.8% and +1.0% in the plane and −1.1% along its normal", "values": {"electron_barrier_eV": 2.92, "hole_barrier_eV": 2.73, "work_of_separation_J_per_m2": 3.77, "shortest_distance_across_A": 2.06, "interface_dipole_eV": 0.14}, "standard_errors": {}, "definitions": {"electron_barrier_eV": "The substrate's conduction edge less the Fermi level.", "hole_barrier_eV": "The Fermi level less the substrate's valence edge.", "work_of_separation_J_per_m2": "The energy to part the interface into two relaxed slabs, with the film still strained.", "shortest_distance_across_A": "The shortest distance between an atom of the substrate and one of the film.", "interface_dipole_eV": "How far joining raises the film's levels against the substrate's, from where a common vacuum level puts them."}, "search": ["the learned potential PET-MAD, with D3's dispersion, relaxed 32 placings, and has a work of separation of 3.71 J/m² for this one", "AlN ends, before relaxing and in one cell of its face, in Al₂N₂, Al₂N₂ at 1.6 Å", "Ta₂N ends, before relaxing and in one cell of its face, in Ta₂N, Ta₂N at 1.5 Å"], "other_endings": [], "bonding": "shortest distance across 2.06 Å (Ta–N, the film's atom first); contacts within 1.17 times their covalent radii and 0.7 Å of both atoms' shortest: Ta–N 7.5 per nm² at 2.06 Å, Ta–Al 3.7 per nm² at 3.24 Å", "structure": {"cell_A": [[4.972, 0.0, 0.0], [0.0, 5.372, 0.0], [0.0, 0.0, 44.8]], "symbols": "Al Al N N Al Al N N Al Al N N Al Al N N Al Al N N Al Al N N Al Al N N Al Al N N Al Al N N Al Al N N Al Al N N Al Al N N Ta Ta N Ta Ta N Ta Ta N Ta Ta N Ta Ta N Ta Ta N Ta Ta N Ta Ta N Ta Ta N", "substrate_atoms": 48, "positions_from_the_learned_potential_A": [[4.87, 0.73, 7.12], [2.38, 4.64, 7.12], [3.11, 0.9, 6.95], [0.62, 4.48, 6.95], [0.0, 3.57, 8.43], [2.49, 1.8, 8.44], [3.08, 3.58, 8.47], [0.59, 1.79, 8.47], [4.96, 0.89, 10.05], [2.48, 4.48, 10.05], [3.06, 0.91, 10.03], [0.58, 4.47, 10.03], [4.96, 3.58, 11.58], [2.48, 1.79, 11.58], [3.07, 3.58, 11.58], [0.58, 1.79, 11.58], [4.96, 0.9, 13.13], [2.48, 4.48, 13.13], [3.07, 0.9, 13.13], [0.58, 4.48, 13.13], [4.96, 3.58, 14.68], [2.48, 1.79, 14.68], [3.07, 3.58, 14.68], [0.58, 1.79, 14.68], [4.96, 0.9, 16.23], [2.48, 4.48, 16.23], [3.07, 0.9, 16.23], [0.58, 4.48, 16.23], [4.96, 3.58, 17.78], [2.48, 1.79, 17.78], [3.07, 3.58, 17.78], [0.58, 1.79, 17.78], [4.96, 0.89, 19.32], [2.48, 4.48, 19.32], [3.07, 0.9, 19.34], [0.58, 4.48, 19.34], [4.96, 3.57, 20.87], [2.47, 1.8, 20.87], [3.07, 3.59, 20.87], [0.58, 1.78, 20.87], [4.96, 0.88, 22.4], [2.49, 4.49, 22.4], [3.07, 0.91, 22.45], [0.59, 4.47, 22.44], [0.04, 3.58, 23.99], [2.52, 1.8, 24.02], [3.13, 3.58, 23.9], [0.6, 1.77, 23.91], [0.7, 0.89, 37.71], [2.74, 4.36, 37.71], [1.71, 2.63, 37.85], [3.0, 1.7, 36.36], [0.43, 3.54, 36.36], [4.2, 5.31, 36.45], [2.97, 4.44, 34.85], [0.46, 0.82, 34.85], [1.72, 2.63, 34.86], [0.47, 3.51, 33.34], [2.96, 1.74, 33.34], [1.72, 5.31, 33.33], [2.99, 4.42, 31.84], [0.44, 0.84, 31.84], [4.2, 2.63, 31.84], [2.97, 1.73, 30.33], [0.46, 3.52, 30.32], [1.71, 5.31, 30.34], [0.47, 0.84, 28.83], [2.98, 4.41, 28.85], [1.71, 2.64, 28.8], [3.03, 1.72, 27.31], [0.39, 3.55, 27.27], [4.19, 5.32, 27.26], [2.84, 4.38, 25.79], [0.57, 0.91, 25.8], [1.75, 2.64, 26.01]], "relaxed_positions_A": [[4.87, 0.73, 7.12], [2.38, 4.64, 7.12], [3.11, 0.9, 6.95], [0.62, 4.48, 6.95], [0.0, 3.57, 8.43], [2.49, 1.8, 8.44], [3.08, 3.58, 8.47], [0.59, 1.79, 8.47], [4.96, 0.89, 10.05], [2.48, 4.48, 10.05], [3.06, 0.91, 10.03], [0.58, 4.47, 10.03], [4.96, 3.58, 11.58], [2.48, 1.79, 11.58], [3.07, 3.58, 11.58], [0.58, 1.79, 11.58], [4.96, 0.9, 13.13], [2.48, 4.48, 13.13], [3.07, 0.9, 13.13], [0.58, 4.48, 13.13], [4.96, 3.58, 14.68], [2.48, 1.79, 14.68], [3.07, 3.58, 14.68], [0.58, 1.79, 14.68], [4.96, 0.9, 16.23], [2.48, 4.48, 16.23], [3.07, 0.9, 16.23], [0.58, 4.48, 16.23], [4.96, 3.58, 17.78], [2.48, 1.79, 17.78], [3.07, 3.58, 17.78], [0.58, 1.79, 17.78], [4.96, 0.89, 19.33], [2.48, 4.48, 19.33], [3.07, 0.9, 19.34], [0.58, 4.47, 19.34], [4.97, 3.57, 20.89], [2.48, 1.79, 20.89], [3.07, 3.58, 20.88], [0.59, 1.78, 20.88], [4.97, 0.87, 22.42], [2.49, 4.49, 22.42], [3.08, 0.9, 22.44], [0.6, 4.46, 22.44], [0.04, 3.61, 24.04], [2.56, 1.76, 24.06], [3.11, 3.56, 23.92], [0.62, 1.78, 23.92], [0.66, 0.93, 37.72], [2.71, 4.4, 37.72], [1.68, 2.67, 37.86], [2.97, 1.74, 36.37], [0.4, 3.58, 36.37], [4.17, 5.35, 36.46], [2.93, 4.48, 34.86], [0.43, 0.86, 34.86], [1.68, 2.67, 34.87], [0.44, 3.55, 33.35], [2.93, 1.78, 33.35], [1.68, 5.36, 33.34], [2.95, 4.46, 31.85], [0.41, 0.88, 31.85], [4.17, 2.67, 31.85], [2.93, 1.78, 30.35], [0.43, 3.56, 30.34], [1.68, 5.35, 30.34], [0.43, 0.89, 28.83], [2.94, 4.46, 28.83], [1.68, 2.68, 28.83], [2.99, 1.77, 27.29], [0.38, 3.59, 27.26], [4.16, 5.36, 27.27], [2.87, 4.4, 25.78], [0.49, 0.95, 25.79], [1.71, 2.68, 26.03]], "largest_force_eV_per_A": 0.064}, "run_times": ["structure search with the learned potential PET-MAD and D3 (75 atoms): 168 s on 16 vCPUs (AMD EPYC).", "r²SCAN+rVV10 potentials and edges of a bulk crystal in our DFT code (4 atoms): 4 s on 16 vCPUs (AMD EPYC).", "HSE06 band edges of a bulk crystal in our DFT code (4 atoms): 8 s on 16 vCPUs (Intel Xeon).", "r²SCAN+rVV10 relaxation of a slab in our DFT code, 3 runs (27 to 75 atoms): 27 to 128 s each on 16 vCPUs (AMD EPYC).", "r²SCAN+rVV10 single point of a slab in our DFT code, 3 runs (27 to 75 atoms): 21 to 82 s each on 16 vCPUs (AMD EPYC)."]}